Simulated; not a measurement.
{"film": "amorphous Ga–Zn oxide (Ga:Zn = 1:1)", "defect": "one added O", "series": "Added O atoms in amorphous Ga–Zn oxide (Ga:Zn = 1:1), from site to site", "method": "Plane-wave PAW DFT in our DFT code, at the one k-point (¼, ¼, ¼) and at the film's own fixed lattice. r²SCAN found the structures, with the middle of a smooth cutoff at 330 eV in the searches and then at 540 eV. HSE06, DD-PBE0 and HISS are single points at those structures, at 510 eV. DD-PBE0 has 1/ε∞ = 0.306 of exact exchange, by the film's calculated ε∞, and HISS is a double range-separated hybrid. An even number of electrons was relaxed without spin, and then tested for a lower magnetic state in r²SCAN, but in the hybrids only at a peroxide's saddles with a narrow gap. \"HSE06, relaxed\" is no single point, but has each structure converged again in HSE06. At each charge DFT relaxed starting structures about the site. Where a first round of those gave a form of the wanted sort, with an even number of electrons, a learned potential proposed more. The lowest form of that sort was taken, which needn't be the lowest in the cell. Where hops were searched, it then settled, step by step, into any lower minimum that it reaches with its charge kept, either over less than 0.2 eV or, if that minimum is no hop away, by a way no higher than its lowest hop. The film wasn't annealed about it. At −2 the added O is an oxide ion like the rest, and is taken to be the one that is left over when all O are matched to the perfect film's sites by the least movement. At 0 two O are bonded, as a peroxide. The first starts lay within about 3.5 Å of the chosen O, and were followed wherever they relaxed to. The charge −1, which has one hole within 4.2 Å of the added O, was searched from their forms. A single hole counts as trapped if two atoms have at least 0.45 of its spin in r²SCAN, by Hirshfeld's moments. r²SCAN tends to spread a hole, and to distort the film too little about it. It may find none where a hybrid would, and the hybrids' single points may bind one too weakly. That, or a missed form, would make the correlation energy U too low. So a hole was also relaxed in HSE06 directly, with the metals pushed back from one O near the defect, and the spin set there. It began from r²SCAN's lowest minimum, or from the form with no hole, and r²SCAN's starts may include its result. In \"HSE06, relaxed\", levels and comparisons between sites take the lower of the two forms, unless that hole went over 4.2 Å away. Where it's over 0.1 eV the lower, those comparisons leave out the other methods' values that involve this charge, as a film's means always do. They leave out those values in every method where HSE06's hole didn't stay at the defect, and r²SCAN's lies over 0.2 eV above one that spread or went elsewhere. A hop moves the defect by over 1.5 Å, or changes which anions are bonded to each other. It keeps its charge all the way, and in r²SCAN has a barrier back of at least 0.15 eV. Ways on which the charge leaves for a band weren't aimed at, and don't count. An oxide ion often moves by pushing on the next, so any O within 3 Å of it may make that move. But where the spare's own place moves no more than 1.5 Å, it's called a rearrangement, and isn't ranked among the ion's hops. A peroxide's paths were searched without spin, so a lower one on which its two holes part would be missed. A hop's barrier is r²SCAN's highest saddle over the start, with no zero-point energy or correction for images. Where it has several, those within 0.1 eV of that one were tested too, and some lower ones, as where its prefactor is large. So was every saddle at which a peroxide's bond is over 1.6 Å long, or shared with a third O, as the hybrids raise those. Its rate adds the waiting time over any of them that lengthens the wait by a quarter or more in some method. An untested one may still be the slowest. A rate is along that one way, and counts no time in any minimum but the start. A hop's end may fall further. A single hop may be undone, so these aren't the activation energies of diffusion. Climbing-image nudged elastic bands (NEBs) ran towards the likeliest neighbouring minima. A saddle was sought at each hump, and any that converged was relaxed down both sides, until saddles, or NEBs with no hump, joined the two ends, or a few rounds had run. The lowest hops found are given, with each sort of end in turn. Rates are from harmonic transition-state theory with quantum modes and no thermal expansion, times Skodje and Truhlar's tunnelling factor for a parabolic barrier. A prefactor is one saddle's rate divided by exp(−barrier/kT), so it includes the zero-point energy, which the barrier leaves out. Every method's rate has r²SCAN's prefactor, in which any other mode within 15 cm⁻¹ of zero counts as 15. The modes are the whole cell's, at the lower cutoff. Structures and charges are r²SCAN's. A way that was still unjoined after a few rounds of NEBs was dropped, unless those put it under every joined hop, in which case more were run. In, Ga and Zn count as bonded to O, F or N within 2.65, 2.35 and 2.5 Å, and to Cl within 0.35 more. Two anions are bonded within 2.1 Å, or 2.3 with Cl. A metal's count of O leaves out an added O₂. Its bond to O is broken or made if it passes that length by 0.15 Å on both sides.", "film's_making": "The film is modelled by 8 cubic, periodic and stoichiometric cells of 162 atoms, with no surface and no hydrogen of their own. A learned potential cooled each from a melt, at 10 K/ps from 1,900 to 700 K, at no pressure. r²SCAN relaxed the cells to zero pressure, though a cube keeps a shear stress of about 1 GPa, and aged them: it put a vacancy (neutral, and +2) or a proton at each O, or a hydride beside each metal atom, relaxed, undid that and relaxed again, and kept any form that was over 0.04 eV lower with no O–O or metal–metal bond. A wider search can still find lower ones. A sputtered or ALD film isn't made so, and its structure may differ.", "known_errors": "At 14 sites of seven such defects in two compositions, r²SCAN's search was repeated with about twice the starts and paths. Two, of F and Cl in an O's place, found lower starts and hadn't ended. Of the others' 14 lowest barriers, eight stayed within 0.05 eV, and six fell, by 3 to 23%, so a lower hop is often missed. Converged again in cells four times as large, in r²SCAN at the lower cutoff, 13 barriers moved by 0.06 eV (root mean square; 4% of their mean), and one of them by about 20%. Another, which moves 26 atoms, didn't converge there. At the same structures, 94 r²SCAN barriers, none of them O₂'s, differed in VASP by 0.05 eV (root mean square; 4% of their mean), and the oxide ion's by 9%. Against the RPA at the same structures, 131 barriers of F, Cl, N₂ and the oxide ion differed by 8% in r²SCAN, 4% in HSE06, 5% in DD-PBE0 and 14% in HISS (root mean squares, over their mean of 1.3 eV). But 31 of a peroxide were on average 5% under the RPA's in r²SCAN, and 28% over it in HSE06, 33% in DD-PBE0 and 55% in HISS. These defects' prefactors weren't tested, and nor was the harmonic approximation.", "lab_check": "We know of no measured barrier or rate that is surely this defect's, so these values are unchecked.", "cell": {"atoms": "Ga36 Zn36 O90", "side_Å": 12.53, "film's_density_g/cm³": 5.17}, "site": "cell 2, site 115, an O that was chosen at random, apart from its cell's others", "charges": [{"charge": "−2", "start": {"it_is": "an oxide ion", "its_anions": [{"atom": "O", "its_metals_(and_how_many_O_each_has)": "Zn at 1.96 Å (4 O), Zn at 1.99 Å (4 O), Zn at 1.99 Å (4 O), Zn at 2.21 Å (5 O)", "Bader_charge_e": -1.31}]}, "other_charges'_lowest_forms,_with_electrons_at_the_conduction_edge": {"0": {"away_Å": 2.8, "over_this_start,_with_that_move_but_no_barrier_eV": {"r²SCAN": 3.33, "HSE06": 3.84, "DD-PBE0": 4.96, "HISS": 4.87, "HSE06, relaxed": 3.85}}, "−1": {"away_Å": 0.1, "over_this_start,_with_that_move_but_no_barrier_eV": {"HSE06, relaxed": 2.08}}}, "search": "43 relaxations at neighbouring places, 54 NEBs and 59 saddles, some of which may be the same", "hops": [{"hop": "the spare oxide ion moves on", "the_spare's_place_moves,_whichever_O_takes_it,_by_Å": 4.25, "saddles_on_the_way": 5, "film's_change": {"furthest_move": "O by 3.20 Å", "move_over_0.5_Å": "4 O, 4 Zn and 2 Ga", "bonds_broken": "2 Ga–O and 8 Zn–O", "bonds_made": "4 Ga–O and 7 Zn–O"}, "saddle": {"its_unstable_mode_moves_most": "O", "moving_O's_metals": "Zn at 1.86 Å (4 O), Zn at 1.91 Å (4 O), Zn at 1.98 Å (5 O)", "atoms_within_3.5_Å_of_the_moving_O_xyz": "O 0.00 0.00 0.00; Zn -0.28 1.25 1.36; Zn -1.41 -0.89 -0.94; Zn 1.53 -0.72 -1.03; O 1.92 1.28 -1.39; O -0.12 -1.32 -2.35; Ga 0.26 -2.54 1.12; O -1.55 -2.20 0.78; Zn 0.32 1.86 -2.18; O 1.61 -2.51 -0.12; O -2.27 1.22 1.60; O 0.59 1.02 3.07; O -3.32 -0.74 -0.69", "imaginary_wavenumber_cm⁻¹": 147}, "end": {"it_is": "an oxide ion", "its_anions": [{"atom": "O", "its_metals_(and_how_many_O_each_has)": "Ga at 1.92 Å (4 O), Ga at 1.95 Å (5 O), Zn at 2.02 Å (5 O), Zn at 2.14 Å (4 O)", "Bader_charge_e": -1.33}]}, "end_over_the_start_eV": {"r²SCAN": 1.12, "HSE06": 1.24, "DD-PBE0": 1.3, "HISS": 1.5, "HSE06, relaxed": 1.24}, "barrier_eV": {"r²SCAN": 1.54, "HSE06": 1.66, "DD-PBE0": 1.73, "HISS": 1.89, "HSE06, relaxed": 1.66}, "barrier's_range_across_methods": {"eV": 0.35, "percent_of_their_mean": 21}, "zero-point_change_eV": -0.02, "rates": {"100 °C": {"prefactor_THz": 8.6, "log10_of_the_rate_per_second": {"r²SCAN": -7.9, "HSE06": -9.5, "DD-PBE0": -10.4, "HISS": -12.6, "HSE06, relaxed": -9.5}, "range_in_decades": 4.7}, "250 °C": {"prefactor_THz": 7.6, "log10_of_the_rate_per_second": {"r²SCAN": -2.0, "HSE06": -3.1, "DD-PBE0": -3.8, "HISS": -5.3, "HSE06, relaxed": -3.1}, "range_in_decades": 3.4}, "400 °C": {"prefactor_THz": 7.2, "log10_of_the_rate_per_second": {"r²SCAN": 1.3, "HSE06": 0.4, "DD-PBE0": -0.1, "HISS": -1.3, "HSE06, relaxed": 0.4}, "range_in_decades": 2.6}}}, {"hop": "the spare oxide ion moves on", "the_spare's_place_moves,_whichever_O_takes_it,_by_Å": 7.08, "saddles_on_the_way": 5, "film's_change": {"furthest_move": "O by 2.79 Å", "move_over_0.5_Å": "5 O and 5 Zn", "bonds_broken": "1 Ga–O and 5 Zn–O", "bonds_made": "3 Ga–O and 4 Zn–O"}, "saddle": {"its_unstable_mode_moves_most": "O", "moving_O's_metals": "Ga at 1.82 Å (5 O), Zn at 1.94 Å (5 O)", "atoms_within_3.5_Å_of_the_moving_O_xyz": "O 0.00 0.00 0.00; Ga 0.92 -0.28 -1.54; Zn -0.42 -1.50 1.16; Zn -1.78 0.58 -1.79; Ga 2.35 0.11 1.21; O 1.54 -1.41 1.84; O -0.68 -0.86 -2.58; O 2.76 0.29 -0.54; O -1.91 -2.32 0.07; O 1.25 1.24 -2.54; O 1.67 1.67 2.08; O -1.36 2.45 -1.55; Zn 0.12 0.95 3.06; O -1.19 -0.75 2.93; O 1.96 -1.71 -2.20; Zn -1.37 -2.50 -1.91", "imaginary_wavenumber_cm⁻¹": 121}, "end": {"it_is": "an oxide ion", "its_anions": [{"atom": "O", "its_metals_(and_how_many_O_each_has)": "Ga at 1.82 Å (4 O), Ga at 1.90 Å (5 O), Ga at 2.06 Å (6 O)", "Bader_charge_e": -1.33}]}, "end_over_the_start_eV": {"r²SCAN": 1.46, "HSE06": 1.54, "DD-PBE0": 1.59, "HISS": 1.78, "HSE06, relaxed": 1.54}, "barrier_eV": {"r²SCAN": 1.7, "HSE06": 1.78, "DD-PBE0": 1.83, "HISS": 2.01, "HSE06, relaxed": 1.78}, "barrier's_range_across_methods": {"eV": 0.31, "percent_of_their_mean": 17}, "zero-point_change_eV": -0.02, "other_saddles_that_slow_it": [{"over_r²SCAN's_highest_eV": {"r²SCAN": 0.0, "HSE06": 0.02, "DD-PBE0": 0.07, "HISS": 0.1}, "imaginary_wavenumber_cm⁻¹": 135, "zero-point_change_eV": -0.07, "prefactor_THz": {"100 °C": 170.0, "250 °C": 120.0, "400 °C": 110.0}}], "rates": {"100 °C": {"prefactor_THz": 7.9, "log10_of_the_rate_per_second": {"r²SCAN": -10.0, "HSE06": -11.1, "DD-PBE0": -11.9, "HISS": -14.5, "HSE06, relaxed": -11.2}, "range_in_decades": 4.5}, "250 °C": {"prefactor_THz": 7.2, "log10_of_the_rate_per_second": {"r²SCAN": -3.5, "HSE06": -4.3, "DD-PBE0": -4.9, "HISS": -6.7, "HSE06, relaxed": -4.3}, "range_in_decades": 3.2}, "400 °C": {"prefactor_THz": 6.9, "log10_of_the_rate_per_second": {"r²SCAN": 0.1, "HSE06": -0.5, "DD-PBE0": -0.9, "HISS": -2.3, "HSE06, relaxed": -0.5}, "range_in_decades": 2.5}}, "notes": ["Its rates count the other saddle given too, while the barrier and the prefactor beside them are those of r²SCAN's highest alone. A height over it is from single points at both saddles, as the search left them, with spin tested only at a narrow gap. Relaxed HSE06 takes HSE06's."]}], "barriers_of_the_other_hops_that_were_found,_in_r²SCAN_at_the_lower_cutoff_eV": [2.49, 2.58, 2.6, 2.77], "notes": ["While its hops were searched, it settled 0.17 eV under the first search's lowest form, in r²SCAN, and they start from there."]}, {"charge": "0", "start": {"it_is": "a peroxide ion", "bonds": ["O–O at 1.491 Å"], "its_anions": [{"atom": "O", "its_metals_(and_how_many_O_each_has)": "Zn at 1.97 Å (4 O), Ga at 2.00 Å (5 O)", "Bader_charge_e": -0.73}, {"atom": "O", "its_metals_(and_how_many_O_each_has)": "Zn at 1.97 Å (4 O), Zn at 2.05 Å (4 O)", "Bader_charge_e": -0.7}]}, "other_charges'_lowest_forms,_with_electrons_at_the_conduction_edge": {"−1": {"away_Å": 2.8, "over_this_start,_with_that_move_but_no_barrier_eV": {"HSE06, relaxed": -1.78}}, "−2": {"away_Å": 2.8, "over_this_start,_with_that_move_but_no_barrier_eV": {"r²SCAN": -3.33, "HSE06": -3.84, "DD-PBE0": -4.96, "HISS": -4.87, "HSE06, relaxed": -3.85}}}, "search": "36 relaxations at neighbouring places, 14 NEBs and 17 saddles, some of which may be the same", "hops": [{"hop": "the O–O bond passes to another pair of O", "saddles_on_the_way": 1, "film's_change": {"furthest_move": "O by 2.23 Å", "move_over_0.5_Å": "3 O, 1 Zn and 1 Ga", "bonds_broken": "1 Ga–O and 3 Zn–O", "bonds_made": "2 Ga–O and 4 Zn–O"}, "saddle": {"its_unstable_mode_moves_most": "O", "bonds": ["O–O at 1.970 Å", "O–O at 1.949 Å"], "its_anions": [{"atom": "O", "its_metals_(and_how_many_O_each_has)": "Ga at 1.85 Å (5 O), Zn at 2.03 Å (5 O), Zn at 2.06 Å (5 O)", "Bader_charge_e": -1.02}, {"atom": "O", "its_metals_(and_how_many_O_each_has)": "Zn at 1.97 Å (5 O), Ga at 2.18 Å (5 O), Ga at 2.27 Å (5 O)", "Bader_charge_e": -0.76}, {"atom": "O", "its_metals_(and_how_many_O_each_has)": "Ga at 1.93 Å (5 O), Zn at 2.02 Å (4 O), Zn at 2.03 Å (4 O), Zn at 2.43 Å (5 O)", "Bader_charge_e": -1.05}], "moving_O's_metals": "Zn at 1.97 Å (5 O), Ga at 2.18 Å (5 O), Ga at 2.27 Å (5 O)", "atoms_within_3.5_Å_of_the_moving_O_xyz": "O 0.00 0.00 0.00; O -0.31 -0.89 -1.71; Zn 0.99 -0.97 1.40; O 0.05 0.77 1.81; Ga -1.69 0.72 1.17; Ga 1.59 -0.55 -1.53; Zn -1.15 0.92 -2.02; Zn -1.22 -2.15 -0.41; O -1.86 1.83 -0.38; O -2.35 -1.01 0.87; O 2.21 -1.73 -0.29; O 2.36 1.20 -1.12", "imaginary_wavenumber_cm⁻¹": 199}, "end": {"it_is": "a peroxide ion", "bonds": ["O–O at 1.533 Å"], "its_anions": [{"atom": "O", "its_metals_(and_how_many_O_each_has)": "Zn at 1.89 Å (4 O), Ga at 2.06 Å (5 O)", "Bader_charge_e": -0.72}, {"atom": "O", "its_metals_(and_how_many_O_each_has)": "Ga at 1.90 Å (5 O), Zn at 2.08 Å (5 O)", "Bader_charge_e": -0.73}]}, "end_over_the_start_eV": {"r²SCAN": 0.43, "HSE06": 0.53, "DD-PBE0": 0.55, "HISS": 0.63, "HSE06, relaxed": 0.53}, "barrier_eV": {"r²SCAN": 0.98, "HSE06": 1.46, "DD-PBE0": 1.61, "HISS": 1.87, "HSE06, relaxed": 1.45}, "barrier's_range_across_methods": {"eV": 0.9, "percent_of_their_mean": 61}, "zero-point_change_eV": -0.06, "rates": {"100 °C": {"prefactor_THz": 23.0, "log10_of_the_rate_per_second": {"r²SCAN": 0.2, "HSE06": -6.4, "DD-PBE0": -8.3, "HISS": -11.9, "HSE06, relaxed": -6.2}, "range_in_decades": 12.1}, "250 °C": {"prefactor_THz": 17.0, "log10_of_the_rate_per_second": {"r²SCAN": 3.8, "HSE06": -0.8, "DD-PBE0": -2.2, "HISS": -4.8, "HSE06, relaxed": -0.7}, "range_in_decades": 8.6}, "400 °C": {"prefactor_THz": 15.0, "log10_of_the_rate_per_second": {"r²SCAN": 5.9, "HSE06": 2.2, "DD-PBE0": 1.2, "HISS": -0.8, "HSE06, relaxed": 2.3}, "range_in_decades": 6.7}}}], "barriers_of_the_other_hops_that_were_found,_in_r²SCAN_at_the_lower_cutoff_eV": [1.29, 1.68, 1.91, 2.09], "notes": ["r²SCAN's search also met a minimum 0.19 eV under the start, with the defect 2.5 Å away and 5 of the atoms moved by over 0.5 Å.", "In r²SCAN, HSE06, DD-PBE0, HISS and relaxed HSE06, another charge's lowest form lies under the top of every hop that was found, so it may sooner change its charge in a film that has free electrons. Doing so in place may take more."]}], "note_on_the_runs": "A run of rough relaxations has up to four, with the time of all and the steps of the longest.", "run_times": ["rough r²SCAN relaxations of a search, in our DFT code, 21 runs (163 atoms): 184 to 918 s each on 4 vCPUs (AMD EPYC, AMD EPYC 9755, Intel Xeon).", "rough r²SCAN bands, with their saddles and descents, in our DFT code, 68 runs (163 atoms): 177 to 3,331 s each on 4 vCPUs (AMD EPYC, AMD EPYC 9755, Intel Xeon).", "r²SCAN saddle search and single point, in our DFT code, 3 runs (163 atoms): 189 to 288 s each on 8 vCPUs (AMD EPYC).", "single points in HSE06, DD-PBE0, HISS, with the search for lower states, in our DFT code, 6 runs (163 atoms): 36 to 51 s each on one H100.", "HSE06 saddle search and single point, in our DFT code, 3 runs (163 atoms): 22 to 26 s each on one H100.", "r²SCAN relaxation and single point, in our DFT code, 3 runs (163 atoms): 158 to 214 s each on 8 vCPUs (AMD EPYC).", "HSE06 relaxation and single point, in our DFT code, 3 runs (163 atoms): 21 to 25 s each on one H100.", "the whole cell's rough r²SCAN force constants, by finite differences, in our DFT code, 7 runs (163 atoms): 163 to 201 s each on one H100.", "single points in r²SCAN, HSE06, DD-PBE0, HISS, with the search for lower states, in our DFT code, 3 runs (163 atoms): 36 to 51 s each on one H100."]}